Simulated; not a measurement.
{"material": "I-42d CuBSe₂(101) on Pna2₁ CdP₂(100)", "family": "junctions of semiconductors and insulators", "design": {"substrate": "CdP2", "film": "CuBSe2", "fit": 1}, "method": "One abrupt interface between two stoichiometric slabs in vacuum, at 0 K, with the film strained to the substrate. Each crystal was relaxed beforehand in r²SCAN+rVV10 in VASP. The learned potential PET-MAD ranked its faces and endings, and with D3 chose the arrangement, and but for a ferromagnet set the film's thinning and inner displacements and each slab's far face, which DFT holds as they are. r²SCAN+rVV10 in our DFT code (PAW, 480 eV, dipole correction) relaxed up to 6 Å on each side of the interface, and the same atoms of each slab alone, for up to three pairs of endings. The values are those of the pair with the highest work of separation less what its two cuts cost in the potential. Band edges are those of the unstrained bulk crystals in HSE06, plus any spin–orbit shift from r²SCAN in VASP, lined up by the atoms' potentials in each slab's middle, and followed to the interface along any field there.", "check_against_measurements": {"summary": "The valence offsets were compared with published measurements on 103 pairs, whatever face was measured, and the conduction offsets on 40, many of them derived from measured gaps. They were 0.91 and 0.93 eV off (root mean square). Half of the valence offsets were within 0.38 eV, but 19 missed by over 1 eV, and the worst by 3.9 eV. Sorted afterwards, those with a face that is said to be made neutral by a partly filled plane, or with a warning of a field, did no better than predicting no change, and those with a gap of over 6 eV were about 1.2 eV off. The work and the dipole are unchecked. About a fifth of the library was added after this comparison: most of its magnets, ordered alloys and semimetals, every crystal of over 24 atoms, and those with Pr, Nd or a noble gas.", "properties": {"valence offset": {"bar": "missed, with a mean error in a change of 0.92 eV, against a bar of 0.35 and 1.76 for predicting no change", "least_change_taken_as_resolved": "0.95 eV"}, "conduction offset": {"bar": "missed, with a mean error in a change of 0.70 eV, against a bar of 0.35 and 1.42 for predicting no change", "least_change_taken_as_resolved": "0.95 eV"}}}, "warnings": ["Nothing tests whether the two crystals would react, or whether this interface could be grown. Other faces, endings or oxygen contents can give very different values."], "caution": "Some of these results are doubtful; see the notes after them.", "substrate": {"formula": "CdP2", "space_group": "Pna2_1", "lattice_lengths_A": [9.919, 5.402, 5.17], "face": "(100)", "cells_in_the_ending": 1, "outer_planes_before_relaxing": "Cd, P at 0.3 Å, P₂ at 1.5 Å, P at 2.7 Å", "hse06_gap_eV": 2.12, "spin_orbit_coupling_included": true, "bare_ionisation_energy_eV": 5.06, "bare_electron_affinity_eV": 2.94}, "film": {"formula": "CuBSe2", "space_group": "I-42d", "lattice_lengths_A": [5.273, 5.273, 9.643], "face": "(101)", "cells_in_the_ending": 1, "outer_planes_before_relaxing": "Cu, Se at 0.6 Å, Cu at 1.2 Å, Se at 1.9 Å", "hse06_gap_eV": 2.34, "spin_orbit_coupling_included": true, "bare_ionisation_energy_eV": 5.18, "bare_electron_affinity_eV": 2.84}, "fit": "2 cells of CuBSe₂(101) on 2 of CdP₂(100), with [010] along [001], in 55.9 Å² and 112 atoms; the film is strained by −1.7% and −2.0% in the plane and +1.5% along its normal", "values": {"valence_offset_eV": 0.35, "conduction_offset_eV": 0.58, "work_of_separation_J_per_m2": 1.01, "shortest_distance_across_A": 2.16, "interface_dipole_eV": 0.48, "alignment": "staggered (type II), with the lower conduction edge in CdP₂ and the higher valence edge in CuBSe₂"}, "standard_errors": {}, "definitions": {"valence_offset_eV": "The film's valence edge less the substrate's.", "conduction_offset_eV": "The film's conduction edge less the substrate's.", "work_of_separation_J_per_m2": "The energy to part the interface into two relaxed slabs, with the film still strained.", "shortest_distance_across_A": "The shortest distance between an atom of the substrate and one of the film.", "interface_dipole_eV": "How far joining raises the film's levels against the substrate's, from where a common vacuum level puts them."}, "search": ["the learned potential PET-MAD, with D3's dispersion, relaxed 64 placings of 2 pairs of endings, and has a work of separation of 1.07 J/m² for this one", "CdP₂ ends, before relaxing and in one cell of its face, in Cd, P at 0.3 Å, P₂ at 1.5 Å, P at 2.7 Å", "CuBSe₂ ends, before relaxing and in one cell of its face, in Cu, Se at 0.6 Å, Cu at 1.2 Å, Se at 1.9 Å"], "other_endings": ["in the same DFT with CuBSe₂ ending in Se, B at 0.4 Å, Se at 0.9 Å, B at 1.5 Å, which ranks 0.45 J/m² behind: valence offset −0.07 eV, conduction offset +0.16 eV, dipole +0.54 eV and work of separation 0.57 J/m²"], "bonding": "shortest distance across 2.16 Å (Cu–P, the film's atom first); contacts within 1.17 times their covalent radii and 0.7 Å of both atoms' shortest: Cu–P 3.6 per nm² at 2.16–2.18 Å, Se–Cd 3.6 per nm² at 2.61–2.86 Å, Cu–Cd 1.8 per nm² at 2.92 Å", "structure": {"cell_A": [[5.17, 0.0, 0.0], [0.0, 10.805, 0.0], [0.0, 0.0, 50.4]], "symbols": "Cd P P P P Cd Cd P P P P Cd Cd P P P P Cd Cd P P P P Cd Cd P P P P Cd Cd P P P P Cd Cd P P P P Cd Cd P P P P Cd Se B Se B Se Cu Se Cu Se B Se B Se Cu Se Cu Se B Se B Se Cu Se Cu Se B Se B Se Cu Se Cu Se B Se B Se Cu Se Cu Se B Se B Se Cu Se Cu Se B Se B Se Cu Se Cu Se B Se B Se Cu Se Cu", "substrate_atoms": 48, "positions_from_the_learned_potential_A": [[2.79, 0.64, 6.95], [4.52, 2.5, 6.66], [3.41, 3.84, 7.96], [0.71, 1.5, 8.11], [1.79, 3.02, 9.21], [0.01, 4.85, 9.55], [2.59, 2.16, 11.45], [4.38, 0.32, 11.78], [3.36, 4.18, 12.91], [0.77, 1.23, 13.03], [1.79, 5.08, 14.15], [0.0, 3.24, 14.49], [2.59, 0.54, 16.41], [4.38, 2.38, 16.74], [3.36, 3.93, 17.87], [0.77, 1.48, 17.99], [1.79, 3.02, 19.11], [0.0, 4.86, 19.45], [2.59, 2.1, 21.31], [4.36, 0.27, 21.7], [3.33, 4.2, 22.66], [0.77, 1.2, 22.9], [1.83, 5.03, 24.01], [5.04, 3.23, 24.23], [2.79, 6.05, 6.95], [4.52, 7.9, 6.66], [3.41, 9.24, 7.96], [0.71, 6.9, 8.11], [1.79, 8.42, 9.21], [0.01, 10.25, 9.55], [2.59, 7.56, 11.45], [4.38, 5.72, 11.78], [3.36, 9.58, 12.91], [0.77, 6.63, 13.03], [1.79, 10.49, 14.15], [0.0, 8.64, 14.49], [2.59, 5.94, 16.41], [4.38, 7.79, 16.74], [3.36, 9.33, 17.87], [0.77, 6.88, 17.99], [1.79, 8.42, 19.11], [0.0, 10.26, 19.45], [2.57, 7.64, 21.4], [4.38, 5.8, 21.65], [3.36, 9.59, 22.91], [0.79, 6.62, 22.96], [1.81, 10.59, 24.16], [0.12, 8.65, 24.41], [3.8, 4.12, 43.74], [4.78, 2.64, 42.86], [3.95, 0.85, 43.03], [2.47, 4.68, 42.29], [1.26, 3.0, 41.88], [2.57, 1.2, 41.12], [0.93, 10.42, 40.52], [5.06, 3.33, 39.98], [3.77, 1.55, 39.12], [5.06, 10.79, 38.76], [1.4, 3.72, 38.18], [2.48, 2.06, 37.59], [1.18, 0.5, 37.24], [5.09, 4.15, 36.39], [3.52, 2.48, 35.83], [5.09, 0.81, 35.27], [1.18, 4.45, 34.43], [2.48, 2.89, 34.08], [1.4, 1.23, 33.48], [2.48, 10.38, 32.9], [3.77, 3.42, 32.54], [5.09, 1.66, 31.7], [3.54, 10.78, 31.14], [2.56, 3.73, 30.53], [1.2, 1.94, 29.79], [2.49, 0.38, 29.4], [4.01, 4.13, 28.71], [5.11, 2.42, 28.25], [3.8, 0.86, 27.85], [2.32, 4.55, 27.14], [0.96, 2.73, 26.54], [2.32, 0.89, 25.97], [1.22, 9.52, 43.74], [2.19, 8.04, 42.86], [1.37, 6.25, 43.03], [5.06, 10.08, 42.29], [3.84, 8.4, 41.88], [5.15, 6.6, 41.12], [3.51, 5.02, 40.52], [2.48, 8.73, 39.98], [1.19, 6.95, 39.12], [2.48, 5.39, 38.76], [3.98, 9.12, 38.18], [5.06, 7.47, 37.59], [3.77, 5.9, 37.24], [2.51, 9.55, 36.39], [0.94, 7.88, 35.83], [2.5, 6.21, 35.27], [3.77, 9.86, 34.43], [5.06, 8.29, 34.08], [3.98, 6.64, 33.48], [5.06, 4.98, 32.9], [1.18, 8.82, 32.54], [2.51, 7.06, 31.7], [0.96, 5.37, 31.12], [5.09, 9.1, 30.57], [3.79, 7.32, 29.78], [5.09, 5.78, 29.36], [1.43, 9.52, 28.8], [2.53, 7.82, 28.26], [1.1, 6.42, 27.78], [5.02, 9.74, 27.09], [3.3, 8.31, 26.39], [2.92, 6.3, 25.38]], "relaxed_positions_A": [[2.79, 0.64, 6.95], [4.52, 2.5, 6.66], [3.41, 3.84, 7.96], [0.71, 1.5, 8.11], [1.79, 3.02, 9.21], [0.01, 4.85, 9.55], [2.59, 2.16, 11.45], [4.38, 0.32, 11.78], [3.36, 4.18, 12.91], [0.77, 1.23, 13.03], [1.79, 5.08, 14.15], [0.0, 3.24, 14.49], [2.59, 0.54, 16.41], [4.38, 2.38, 16.74], [3.36, 3.93, 17.87], [0.77, 1.48, 17.99], [1.79, 3.02, 19.11], [0.0, 4.86, 19.45], [2.6, 2.08, 21.31], [4.37, 0.25, 21.71], [3.32, 4.18, 22.68], [0.78, 1.21, 22.9], [1.83, 5.04, 24.04], [5.04, 3.23, 24.23], [2.79, 6.05, 6.95], [4.52, 7.9, 6.66], [3.41, 9.24, 7.96], [0.71, 6.9, 8.11], [1.79, 8.42, 9.21], [0.01, 10.25, 9.55], [2.59, 7.56, 11.45], [4.38, 5.72, 11.78], [3.36, 9.58, 12.91], [0.77, 6.63, 13.03], [1.79, 10.49, 14.15], [0.0, 8.64, 14.49], [2.59, 5.94, 16.41], [4.38, 7.79, 16.74], [3.36, 9.33, 17.87], [0.77, 6.88, 17.99], [1.79, 8.42, 19.11], [0.0, 10.26, 19.45], [2.57, 7.62, 21.4], [4.39, 5.78, 21.67], [3.35, 9.57, 22.92], [0.78, 6.63, 22.97], [1.83, 10.61, 24.19], [0.14, 8.67, 24.42], [3.79, 4.1, 43.76], [4.76, 2.62, 42.89], [3.94, 0.83, 43.05], [2.46, 4.66, 42.32], [1.24, 2.98, 41.9], [2.56, 1.18, 41.14], [0.92, 10.41, 40.54], [5.05, 3.31, 40.0], [3.76, 1.53, 39.15], [5.05, 10.77, 38.79], [1.39, 3.7, 38.21], [2.46, 2.04, 37.62], [1.17, 0.48, 37.26], [5.08, 4.13, 36.42], [3.51, 2.46, 35.86], [5.07, 0.79, 35.3], [1.17, 4.43, 34.45], [2.46, 2.87, 34.1], [1.39, 1.21, 33.51], [2.46, 10.36, 32.92], [3.75, 3.4, 32.56], [5.08, 1.64, 31.72], [3.53, 10.76, 31.17], [2.55, 3.73, 30.55], [1.19, 1.94, 29.82], [2.47, 0.38, 29.42], [3.99, 4.14, 28.74], [5.1, 2.44, 28.28], [3.79, 0.86, 27.89], [2.33, 4.56, 27.12], [0.94, 2.74, 26.56], [2.29, 0.9, 26.01], [1.21, 9.5, 43.76], [2.18, 8.03, 42.89], [1.36, 6.24, 43.05], [5.04, 10.06, 42.32], [3.83, 8.38, 41.9], [5.14, 6.58, 41.14], [3.5, 5.0, 40.54], [2.46, 8.71, 40.0], [1.17, 6.93, 39.15], [2.46, 5.37, 38.79], [3.97, 9.1, 38.21], [5.05, 7.45, 37.62], [3.75, 5.88, 37.26], [2.49, 9.53, 36.42], [0.93, 7.86, 35.86], [2.49, 6.19, 35.3], [3.75, 9.84, 34.45], [5.05, 8.27, 34.1], [3.97, 6.62, 33.51], [5.05, 4.96, 32.92], [1.17, 8.8, 32.56], [2.49, 7.04, 31.72], [0.94, 5.36, 31.15], [5.1, 9.11, 30.59], [3.78, 7.32, 29.81], [5.08, 5.79, 29.39], [1.43, 9.52, 28.82], [2.53, 7.83, 28.29], [1.09, 6.42, 27.81], [5.02, 9.75, 27.12], [3.3, 8.32, 26.42], [2.95, 6.33, 25.37]], "largest_force_eV_per_A": 0.027}, "notes_on_the_results": {"known_limit": "The crystals have begun to react or mix, which the values include, where atoms have lost at least half of their shortest bonds to their own crystal and are bonded to the other: 1 Cu of CuBSe₂ (from Se to P). Where a line on other endings gives only their values, their warnings weren't printed. Such an ending may have a field, charge in its bands, next to no gap or rearranged atoms, as about half of those in a test of junctions did. Our DFT code often warns that a k-mesh, which is shifted off Γ, lacks the crystal's symmetry. For 107 bulk crystals with that warning, the HSE06 gaps were within 0.1 eV of VASP's. Its effect on the slabs is untested.", "warnings": ["The interface has rearranged, moving an atom of Cu in CuBSe₂ by 2.2 Å. The work includes that, and another search could end elsewhere."]}, "run_times": ["structure search with the learned potential PET-MAD and D3 (112 atoms): 298 s on 16 vCPUs (AMD EPYC).", "r²SCAN+rVV10 potentials and edges of a bulk crystal in our DFT code, 2 runs (8 to 12 atoms): 7 to 9 s each on 16 vCPUs (AMD EPYC).", "HSE06 band edges of a bulk crystal in our DFT code, 2 runs (8 to 12 atoms): 13 to 15 s each on 16 vCPUs (AMD EPYC).", "r²SCAN+rVV10 relaxation of a slab in our DFT code, 5 runs (48 to 112 atoms): 38 to 295 s each on 16 vCPUs (AMD EPYC).", "r²SCAN+rVV10 single point of a slab in our DFT code, 5 runs (48 to 112 atoms): 17 to 87 s each on 16 vCPUs (AMD EPYC)."]}